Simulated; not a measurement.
{"formula": "Nb2Se9", "space_group": "C2/c", "property": "infrared spectrum", "method": {"name": "r²SCAN+rVV10, from the harmonic vibrations at Γ and the Born charges, with the response to a field in r²SCAN", "program": "dft", "known_error": "In our tests of r²SCAN on 200 measured infrared and Raman lines of 41 crystals, half of the frequencies were within 1.6% and nine in ten within 7%, soft ones worst, but no intensity was compared with a measurement."}, "notes": ["By symmetry, the optical modes are 16Ag + 17Bg, seen in Raman spectra alone; and 15Au + 15Bu, seen in infrared spectra alone.", "Only a few kinds of bond are examined in naming a mode's motion, so it may also stretch others.", "The lines are at their harmonic, transverse frequencies. Stability away from Γ wasn't calculated. Intensities are areas, averaged over directions and for a mole of the formula as it's written. A relative one has the largest as 100, and is null where symmetry forbids the line. Brackets give the direction of the field that is absorbed. Only the main shares of the kinetic energy are given."], "caution": "Some of these results are doubtful; see the notes after them.", "structure": {"cell": {"a": 10.929, "b": 12.786, "c": 8.191, "beta": 94.77}, "sites": [["Nb", "8f", 0.1312, 0.2316, 0.4139], ["Se", "4e", 0, 0.0813, 0.25], ["Se", "8f", 0.0591, 0.1474, 0.9588], ["Se", "8f", 0.1042, 0.3062, 0.1011], ["Se", "8f", 0.1621, 0.3488, 0.6791], ["Se", "8f", 0.2343, 0.4187, 0.4439]], "relaxed_in": "r²SCAN+rVV10", "starting_structure": "a guess, made by putting other elements into another crystal's structure, and relaxing or resizing it with learned potentials"}, "values": {"infrared_active_lines": 30, "strongest_line_cm-1": 73, "its_intensity_km_per_mol": 122, "total_intensity_km_per_mol": 511, "highest_polar_longitudinal_frequency_cm-1": 325, "lines": [{"frequency_cm-1": 8, "symmetry": "Bg", "relative_intensity": null, "raman_active": true, "kinetic_energy": "Se 99%"}, {"frequency_cm-1": 35, "symmetry": "Au (∥ b)", "relative_intensity": 0, "raman_active": false, "kinetic_energy": "Se 88%", "motion": "shifts Se₂ groups"}, {"frequency_cm-1": 43, "symmetry": "Bu (⊥ b)", "relative_intensity": 23, "raman_active": false, "kinetic_energy": "Se 87%"}, {"frequency_cm-1": 50, "symmetry": "Bg", "relative_intensity": null, "raman_active": true, "kinetic_energy": "Se 89%", "motion": "shifts Se₅ groups"}, {"frequency_cm-1": 50, "symmetry": "Ag", "relative_intensity": null, "raman_active": true, "kinetic_energy": "Se 89%", "motion": "shifts Se₅ groups"}, {"frequency_cm-1": 57, "symmetry": "Bu (⊥ b)", "relative_intensity": 49, "raman_active": false, "kinetic_energy": "Se 98%", "motion": "turns Se₅ groups"}, {"frequency_cm-1": 61, "symmetry": "Ag", "relative_intensity": null, "raman_active": true, "kinetic_energy": "Se 100%", "motion": "shifts Se₂ groups"}, {"frequency_cm-1": 66, "symmetry": "Bg", "relative_intensity": null, "raman_active": true, "kinetic_energy": "Se 98%"}, {"frequency_cm-1": 73, "symmetry": "Bu (⊥ b)", "relative_intensity": 100, "raman_active": false, "kinetic_energy": "Se 88%"}, {"frequency_cm-1": 84, "symmetry": "Au (∥ b)", "relative_intensity": 0, "raman_active": false, "kinetic_energy": "Se 88%"}, {"frequency_cm-1": 87, "symmetry": "Bg", "relative_intensity": null, "raman_active": true, "kinetic_energy": "Se 95%"}, {"frequency_cm-1": 88, "symmetry": "Bu (⊥ b)", "relative_intensity": 35, "raman_active": false, "kinetic_energy": "Se 98%"}, {"frequency_cm-1": 97, "symmetry": "Ag", "relative_intensity": null, "raman_active": true, "kinetic_energy": "Se 88%", "motion": "turns Se₅ groups"}, {"frequency_cm-1": 98, "symmetry": "Bg", "relative_intensity": null, "raman_active": true, "kinetic_energy": "Se 89%"}, {"frequency_cm-1": 99, "symmetry": "Au (∥ b)", "relative_intensity": 0, "raman_active": false, "kinetic_energy": "Se 84%, Nb 16%"}, {"frequency_cm-1": 104, "symmetry": "Au (∥ b)", "relative_intensity": 2, "raman_active": false, "kinetic_energy": "Se 85%"}, {"frequency_cm-1": 106, "symmetry": "Bg", "relative_intensity": null, "raman_active": true, "kinetic_energy": "Se 93%"}, {"frequency_cm-1": 109, "symmetry": "Ag", "relative_intensity": null, "raman_active": true, "kinetic_energy": "Se 93%"}, {"frequency_cm-1": 110, "symmetry": "Bu (⊥ b)", "relative_intensity": 0, "raman_active": false, "kinetic_energy": "Se 89%"}, {"frequency_cm-1": 120, "symmetry": "Bg", "relative_intensity": null, "raman_active": true, "kinetic_energy": "Se 93%"}, {"frequency_cm-1": 120, "symmetry": "Ag", "relative_intensity": null, "raman_active": true, "kinetic_energy": "Se 96%"}, {"frequency_cm-1": 128, "symmetry": "Au (∥ b)", "relative_intensity": 0, "raman_active": false, "kinetic_energy": "Se 100%", "motion": "turns Se₂ groups"}, {"frequency_cm-1": 133, "symmetry": "Bu (⊥ b)", "relative_intensity": 4, "raman_active": false, "kinetic_energy": "Se 100%", "motion": "turns Se₂ groups"}, {"frequency_cm-1": 134, "symmetry": "Ag", "relative_intensity": null, "raman_active": true, "kinetic_energy": "Se 100%", "motion": "bends Se₅ groups"}, {"frequency_cm-1": 137, "symmetry": "Bg", "relative_intensity": null, "raman_active": true, "kinetic_energy": "Se 100%"}, {"frequency_cm-1": 139, "symmetry": "Au (∥ b)", "relative_intensity": 0, "raman_active": false, "kinetic_energy": "Se 100%"}, {"frequency_cm-1": 141, "symmetry": "Au (∥ b)", "relative_intensity": 0, "raman_active": false, "kinetic_energy": "Se 93%"}, {"frequency_cm-1": 144, "symmetry": "Ag", "relative_intensity": null, "raman_active": true, "kinetic_energy": "Se 96%"}, {"frequency_cm-1": 145, "symmetry": "Bu (⊥ b)", "relative_intensity": 3, "raman_active": false, "kinetic_energy": "Se 99%"}, {"frequency_cm-1": 154, "symmetry": "Bg", "relative_intensity": null, "raman_active": true, "kinetic_energy": "Se 98%", "motion": "bends Se₅ groups"}, {"frequency_cm-1": 158, "symmetry": "Bu (⊥ b)", "relative_intensity": 16, "raman_active": false, "kinetic_energy": "Se 97%"}, {"frequency_cm-1": 158, "symmetry": "Bg", "relative_intensity": null, "raman_active": true, "kinetic_energy": "Se 99%", "motion": "bends Se₅ groups"}, {"frequency_cm-1": 158, "symmetry": "Ag", "relative_intensity": null, "raman_active": true, "kinetic_energy": "Se 97%"}, {"frequency_cm-1": 162, "symmetry": "Au (∥ b)", "relative_intensity": 2, "raman_active": false, "kinetic_energy": "Se 99%", "motion": "bends Se₅ groups"}, {"frequency_cm-1": 162, "symmetry": "Bu (⊥ b)", "relative_intensity": 0, "raman_active": false, "kinetic_energy": "Se 100%", "motion": "bends Se₅ groups"}, {"frequency_cm-1": 167, "symmetry": "Bg", "relative_intensity": null, "raman_active": true, "kinetic_energy": "Se 100%", "motion": "shifts Se₂ groups"}, {"frequency_cm-1": 170, "symmetry": "Bu (⊥ b)", "relative_intensity": 3, "raman_active": false, "kinetic_energy": "Se 99%"}, {"frequency_cm-1": 173, "symmetry": "Ag", "relative_intensity": null, "raman_active": true, "kinetic_energy": "Se 100%", "motion": "turns Se₂ groups"}, {"frequency_cm-1": 174, "symmetry": "Bg", "relative_intensity": null, "raman_active": true, "kinetic_energy": "Se 100%", "motion": "turns Se₂ groups"}, {"frequency_cm-1": 175, "symmetry": "Ag", "relative_intensity": null, "raman_active": true, "kinetic_energy": "Se 97%"}, {"frequency_cm-1": 177, "symmetry": "Au (∥ b)", "relative_intensity": 6, "raman_active": false, "kinetic_energy": "Se 97%", "motion": "stretches Se–Se symmetrically"}, {"frequency_cm-1": 187, "symmetry": "Ag", "relative_intensity": null, "raman_active": true, "kinetic_energy": "Se 97%", "motion": "bends Se₅ groups"}, {"frequency_cm-1": 188, "symmetry": "Au (∥ b)", "relative_intensity": 3, "raman_active": false, "kinetic_energy": "Se 98%", "motion": "bends Se₅ groups"}, {"frequency_cm-1": 242, "symmetry": "Au (∥ b)", "relative_intensity": 19, "raman_active": false, "kinetic_energy": "Se 56%, Nb 44%", "motion": "stretches Nb–Se"}, {"frequency_cm-1": 248, "symmetry": "Bu (⊥ b)", "relative_intensity": 48, "raman_active": false, "kinetic_energy": "Nb 54%, Se 46%", "motion": "stretches Nb–Se"}, {"frequency_cm-1": 253, "symmetry": "Bg", "relative_intensity": null, "raman_active": true, "kinetic_energy": "Se 74%, Nb 26%", "motion": "stretches Se–Se"}, {"frequency_cm-1": 254, "symmetry": "Ag", "relative_intensity": null, "raman_active": true, "kinetic_energy": "Se 77%, Nb 23%", "motion": "stretches Se–Se"}, {"frequency_cm-1": 254, "symmetry": "Bu (⊥ b)", "relative_intensity": 30, "raman_active": false, "kinetic_energy": "Se 60%, Nb 40%", "motion": "stretches Nb–Se"}, {"frequency_cm-1": 259, "symmetry": "Au (∥ b)", "relative_intensity": 0, "raman_active": false, "kinetic_energy": "Nb 54%, Se 46%", "motion": "stretches Nb–Se"}, {"frequency_cm-1": 266, "symmetry": "Ag", "relative_intensity": null, "raman_active": true, "kinetic_energy": "Nb 73%, Se 27%", "motion": "stretches Nb–Se"}, {"frequency_cm-1": 268, "symmetry": "Bg", "relative_intensity": null, "raman_active": true, "kinetic_energy": "Nb 69%, Se 31%", "motion": "stretches Nb–Se"}, {"frequency_cm-1": 269, "symmetry": "Bu (⊥ b)", "relative_intensity": 3, "raman_active": false, "kinetic_energy": "Se 53%, Nb 47%", "motion": "stretches Nb–Se"}, {"frequency_cm-1": 273, "symmetry": "Au (∥ b)", "relative_intensity": 0, "raman_active": false, "kinetic_energy": "Se 57%, Nb 43%", "motion": "stretches Nb–Se"}, {"frequency_cm-1": 281, "symmetry": "Bg", "relative_intensity": null, "raman_active": true, "kinetic_energy": "Nb 80%, Se 20%", "motion": "stretches Nb–Se"}, {"frequency_cm-1": 283, "symmetry": "Au (∥ b)", "relative_intensity": 0, "raman_active": false, "kinetic_energy": "Se 55%, Nb 45%", "motion": "stretches Nb–Se"}, {"frequency_cm-1": 285, "symmetry": "Ag", "relative_intensity": null, "raman_active": true, "kinetic_energy": "Nb 77%, Se 23%", "motion": "stretches Nb–Se"}, {"frequency_cm-1": 287, "symmetry": "Bu (⊥ b)", "relative_intensity": 54, "raman_active": false, "kinetic_energy": "Se 52%, Nb 48%", "motion": "stretches Nb–Se"}, {"frequency_cm-1": 293, "symmetry": "Ag", "relative_intensity": null, "raman_active": true, "kinetic_energy": "Se 56%, Nb 44%", "motion": "stretches Nb–Se"}, {"frequency_cm-1": 298, "symmetry": "Bg", "relative_intensity": null, "raman_active": true, "kinetic_energy": "Se 54%, Nb 46%", "motion": "stretches Nb–Se"}, {"frequency_cm-1": 325, "symmetry": "Au (∥ b)", "relative_intensity": 10, "raman_active": false, "kinetic_energy": "Se 74%, Nb 26%", "motion": "stretches Se–Se"}, {"frequency_cm-1": 325, "symmetry": "Bu (⊥ b)", "relative_intensity": 3, "raman_active": false, "kinetic_energy": "Se 74%, Nb 26%", "motion": "stretches Se–Se"}, {"frequency_cm-1": 325, "symmetry": "Bg", "relative_intensity": null, "raman_active": true, "kinetic_energy": "Se 67%, Nb 33%", "motion": "stretches Se–Se"}, {"frequency_cm-1": 327, "symmetry": "Ag", "relative_intensity": null, "raman_active": true, "kinetic_energy": "Se 64%, Nb 36%", "motion": "stretches Se–Se"}]}, "ground_state": {"method": "r²SCAN+rVV10", "program": "dft", "energy_above_hull_meV_per_atom": 0, "magnetic_order": "none"}, "notes_on_the_results": {"notes": ["The Born charges, as means over directions and each element's atoms, are 1.03 for Nb and −0.23 for Se. A line's dipole needn't follow from the mean Born charges, since their principal values run from 0.16 to 2.33 for Nb and from −2.21 to 3.29 for Se.", "The lowest vibration at Γ, at 8 cm⁻¹, is too near zero to tell whether the crystal would distort.", "The remaining notes are on the crystal's structure and ground state.", "At its size, the gap in r²SCAN+rVV10 is typically 20 to 40% too narrow, by our tests, and can be under half the real one."]}, "run_times": {"this_property": ["r²SCAN+rVV10 finite-difference Γ-point phonons with their ground state (22 atoms, 48 k-points): 18 min on 16 vCPUs (Intel Xeon).", "r²SCAN DFPT permittivity and Born charges with their ground state (22 atoms, 48 k-points, further k-points of its own for the field's response): 2.5 min on 16 vCPUs (AMD EPYC).", "Together these used 5.4 vCPU-hours."]}}